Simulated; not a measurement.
{"material": "Fm-3m K₂O(111) on Pbcn ZnTa₂O₆(010)", "family": "junctions of semiconductors and insulators", "design": {"substrate": "ZnTa2O6", "film": "K2O", "fit": 1}, "method": "Our DFT code. r²SCAN+rVV10 with PAW at 480 eV and a dipole correction, on two stoichiometric slabs that meet at one interface, in vacuum. A metal's slab is about 12 Å thick, and another's about 18 to 22 Å, or less in the densest crystals. The learned potential PET-MAD, with D3, thins the strained film, relaxes each slab's far face, and searches the placings of a few stored endings. It moves a magnetic metal, and some other magnets, only as a whole, and those thin as a usual metal does. For up to three pairs of endings, DFT then relaxes up to 6 Å on each side of the interface, with the rest of the film rigid, and the same atoms of each slab alone. The values are those of the pair with the highest work of separation less the cost of its two cuts, which is the potential's less what the bare slabs gain in DFT. Band edges are the unstrained bulk crystals' in HSE06, plus spin–orbit shifts from r²SCAN in VASP where an element is as heavy as Cu (in a magnet, only with Se, Br, Te or I). They are lined up by the atoms' potentials in each slab's middle, and followed to the interface along any field there. Where a metal's carriers enter r²SCAN's own bands, they are read just behind the relaxed atoms. The crystals were relaxed once beforehand in VASP's r²SCAN+rVV10, and PET-MAD ranked their faces.", "check_against_measurements": {"summary": "The valence offsets were compared with published measurements on 103 pairs, whatever face was measured, and the conduction offsets on 40, many of them derived from measured gaps. They were 0.91 and 0.93 eV off (root mean square). Half of the valence offsets were within 0.38 eV, but 19 missed by over 1 eV, and the worst by 3.9 eV. Sorted afterwards, those with a face that is said to be made neutral by a partly filled plane, or with a warning of a field, did no better than predicting no change, and those with a gap of over 6 eV were about 1.2 eV off. The work and the dipole are unchecked. About a fifth of the library was added after this comparison: most of its magnets, ordered alloys and semimetals, every crystal of over 24 atoms, and those with Pr, Nd or a noble gas.", "properties": {"valence offset": {"bar": "missed, with a mean error in a change of 0.92 eV, against a bar of 0.35 and 1.76 for predicting no change", "least_change_taken_as_resolved": "0.95 eV"}, "conduction offset": {"bar": "missed, with a mean error in a change of 0.70 eV, against a bar of 0.35 and 1.42 for predicting no change", "least_change_taken_as_resolved": "0.95 eV"}}}, "known_limit": "Our DFT code often warns that a k-mesh, which is shifted off Γ, lacks the crystal's symmetry. For 107 bulk crystals with that warning, the HSE06 gaps were within 0.1 eV of VASP's. Its effect on the slabs is untested.", "no_result": "The band edges of bulk ZnTa₂O₆ couldn't be calculated, so no DFT was run on the interface. The electrons did not reach self-consistency.", "run_times": ["r²SCAN+rVV10 potentials and edges of a bulk crystal in our DFT code, 2 runs (3 to 36 atoms): 8 to 16 s each on 16 vCPUs (AMD EPYC, Intel Xeon).", "HSE06 band edges of a bulk crystal in our DFT code (36 atoms): 21 s on 60 vCPUs (AMD EPYC).", "a step, with no result: 999 s on 16 vCPUs (AMD EPYC).", "HSE06 band edges of a bulk crystal in our DFT code (3 atoms): 5 s on 16 vCPUs (AMD EPYC).", "structure search with the learned potential PET-MAD and D3 (222 atoms): 602 s on 16 vCPUs (AMD EPYC)."]}